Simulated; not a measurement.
{"formula": "LaBiS3", "space_group": "P2_1/m", "property": "band gap", "method": {"name": "HSE06, without phonons or spin–orbit coupling, but for the values that name the coupling", "program": "dft", "known_error": "In our tests on 56 compounds of Tl, Pb or Bi, HSE06 without spin–orbit coupling missed the measured gap by 0.5 eV on average, and was usually too wide."}, "notes": ["HSE06's band edges were sought on its k-mesh, at points where the ground state's bands lie at or near their edges, and where its own levels pointed to a narrower gap. So a place that symmetry doesn't fix is usually taken from those bands, and is only rough.", "The change that spin–orbit coupling makes to the gap is from HSE06 made self-consistent with it.", "HSE06's band edges weren't searched for again with the coupling, so its gap with that may really be narrower.", "In our tests on 16 gaps under 4 eV, HSE06 with the coupling was 0.2 eV narrower than measured on average, and it can be 1 eV narrower in an ionic crystal.", "Coordinates of k are in the reciprocal axes of the conventional cell."], "caution": "The crystal's structure or ground state is in some doubt; see the notes after the results.", "values": {"band_gap_eV": 1.88, "gap_type": "indirect", "valence_top_at": "zone-boundary point k = (0.5, 0, 0)", "conduction_bottom_at": "Γ", "least_direct_gap_eV": 1.97, "least_direct_gap_at": "near k = (0.22, 0, −0.22)", "band_gap_with_spin_orbit_eV": 1.43, "least_direct_gap_with_spin_orbit_eV": 1.5}, "structure": {"cell": {"a": 11.277, "b": 4.037, "c": 22.268, "beta": 102.66}, "sites": [["La", "2e", 0.0904, 0.25, 0.3647], ["La", "2e", 0.1973, 0.25, 0.036], ["La", "2e", 0.3106, 0.25, 0.233], ["La", "2e", 0.6901, 0.25, 0.2635], ["Bi", "2e", 0.0288, 0.25, 0.851], ["Bi", "2e", 0.1738, 0.25, 0.5558], ["Bi", "2e", 0.4444, 0.25, 0.9163], ["Bi", "2e", 0.5339, 0.25, 0.5877], ["S", "2e", 0.0433, 0.25, 0.2305], ["S", "2e", 0.1225, 0.25, 0.6689], ["S", "2e", 0.2534, 0.25, 0.8184], ["S", "2e", 0.3611, 0.25, 0.4625], ["S", "2e", 0.4574, 0.25, 0.1361], ["S", "2e", 0.4967, 0.25, 0.7261], ["S", "2e", 0.6535, 0.25, 0.0096], ["S", "2e", 0.6645, 0.25, 0.3962], ["S", "2e", 0.7509, 0.25, 0.6753], ["S", "2e", 0.7911, 0.25, 0.8633], ["S", "2e", 0.9131, 0.25, 0.5414], ["S", "2e", 0.9481, 0.25, 0.0518]], "relaxed_in": "r²SCAN+rVV10", "starting_structure": "a guess, made by putting other elements into another crystal's structure, and relaxing or resizing it with learned potentials"}, "ground_state": {"method": "r²SCAN+rVV10", "program": "dft", "energy_above_hull_meV_per_atom": 0, "band_gap_eV": 1.5, "band_gap_with_spin_orbit_eV": 1.13, "magnetic_order": "none"}, "notes_on_the_results": {"notes": ["At their nearest, the two edges' k-points lie 0.29 Å⁻¹ apart.", "The remaining notes are on the crystal's structure and ground state.", "Learned potentials relaxed some other structures of this formula and put them higher, and DFT didn't calculate them, so one may still be lower.", "The ground state's band edges weren't searched for again with spin–orbit coupling, so its gap with that may be too wide."]}, "run_times": {"this_property": ["HSE06 single point with band energies, 2 runs (40 atoms, 6 k-points): 59 s (bands at 3 k-points) and 2.2 min (bands at 10 k-points) on 32 vCPUs (Intel Xeon).", "HSE06+SOC single point with band energies (40 atoms, 6 k-points, bands at 3 k-points): 4.0 min on 32 vCPUs (AMD EPYC).", "Together these used 3.8 vCPU-hours."]}}